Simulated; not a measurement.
{"material": "C2/m As₂Te₃(100) on Fd-3m Ge(100)", "family": "junctions of semiconductors and insulators", "design": {"substrate": "Ge", "film": "As2Te3", "fit": 1}, "method": "One abrupt interface between two stoichiometric slabs in vacuum, at 0 K, with the film strained to the substrate. Indices are on the axes of each space group's standard setting. Each crystal was relaxed beforehand in r²SCAN+rVV10 in VASP. The learned potential PET-MAD ranked its faces and endings, and with D3 chose the arrangement, and but for magnetic metals and some other magnets set the film's thinning and inner displacements and each slab's far face, which DFT holds as they are. r²SCAN+rVV10 in our DFT code (PAW, 480 eV, dipole correction) relaxed up to 6 Å on each side of the interface, and the same atoms of each slab alone, for up to three pairs of endings. The values are those of the pair with the highest work of separation less the cost of its two cuts, which is the potential's less what the bare slabs gain in DFT. Band edges are those of the unstrained bulk crystals in HSE06, plus any spin–orbit shift from r²SCAN in VASP, lined up by the atoms' potentials in each slab's middle, and followed to the interface along any field there.", "check_against_measurements": {"summary": "The valence offsets were compared with published measurements on 103 pairs, whatever face was measured, and the conduction offsets on 40, many of them derived from measured gaps. They were 0.91 and 0.93 eV off (root mean square). Half of the valence offsets were within 0.38 eV, but 19 missed by over 1 eV, and the worst by 3.9 eV. Sorted afterwards, those with a face that is said to be made neutral by a partly filled plane, or with a warning of a field, did no better than predicting no change, and those with a gap of over 6 eV were about 1.2 eV off. The work and the dipole are unchecked. About a fifth of the library was added after this comparison: most of its magnets, ordered alloys and semimetals, every crystal of over 24 atoms, and those with Pr, Nd or a noble gas.", "properties": {"valence offset": {"bar": "missed, with a mean error in a change of 0.92 eV, against a bar of 0.35 and 1.76 for predicting no change", "least_change_taken_as_resolved": "0.95 eV"}, "conduction offset": {"bar": "missed, with a mean error in a change of 0.70 eV, against a bar of 0.35 and 1.42 for predicting no change", "least_change_taken_as_resolved": "0.95 eV"}}}, "known_limit": "Our DFT code often warns that a k-mesh, which is shifted off Γ, lacks the crystal's symmetry. For 107 bulk crystals with that warning, the HSE06 gaps were within 0.1 eV of VASP's. Its effect on the slabs is untested.", "warnings": ["Spin–orbit coupling may close or invert As₂Te₃'s gap, which these edges don't allow for, so they may be out by a few tenths of an eV.", "Nothing tests how far the two crystals would react in time, or whether this interface could be grown. Other faces, endings or oxygen contents can give very different values."], "caution": "Some of these results are doubtful; see the notes after them.", "substrate": {"formula": "Ge", "space_group": "Fd-3m", "lattice_lengths_A": [5.658, 5.658, 5.658], "face": "(100)", "cells_in_the_ending": 1, "outer_planes_before_relaxing": "Ge, Ge at 1.4 Å, Ge at 2.8 Å", "hse06_gap_eV": 0.67, "r2scan_rvv10_gap_without_spin_orbit_coupling_eV": 0.44, "spin_orbit_coupling_included": true, "bare_ionisation_energy_eV": 4.67, "bare_electron_affinity_eV": 4.0}, "film": {"formula": "As2Te3", "space_group": "C2/m", "lattice_lengths_A": [14.653, 4.022, 10.022], "face": "(100)", "cells_in_the_ending": 1, "outer_planes_before_relaxing": "Te, AsTe at 1.3 Å, AsTe at 2.6 Å", "on_the_relaxed_bare_face": "each element's outermost atom lies at a depth of 0.0 Å for Te and 1.2 Å for As", "note": "The lattice lengths are the unstrained crystal's, and the bare levels the strained film's.", "hse06_gap_eV": 0.67, "r2scan_rvv10_gap_without_spin_orbit_coupling_eV": 0.57, "spin_orbit_coupling_included": true, "bare_ionisation_energy_eV": 4.86, "bare_electron_affinity_eV": 4.19}, "fit": "2 cells of As₂Te₃(100) on 5 of Ge(100), with [010] along [011], in 80.0 Å² and 170 atoms; the film is strained by −0.2% and −0.5% in the plane and +0.6% along its normal", "values": {"valence_offset_eV": -0.5, "conduction_offset_eV": -0.51, "work_of_separation_J_per_m2": 0.77, "shortest_distance_across_A": 2.34, "interface_dipole_eV": -0.31, "alignment": "staggered (type II), with the lower conduction edge in As₂Te₃ and the higher valence edge in Ge"}, "standard_errors": {}, "definitions": {"valence_offset_eV": "The film's valence edge less the substrate's.", "conduction_offset_eV": "The film's conduction edge less the substrate's.", "work_of_separation_J_per_m2": "The energy to part the interface into two relaxed slabs, with the film still strained.", "shortest_distance_across_A": "The shortest distance between an atom of the substrate and one of the film.", "interface_dipole_eV": "How far joining raises the film's levels against the substrate's, from where a common vacuum level puts them."}, "search": ["the learned potential PET-MAD, with D3's dispersion, relaxed 32 placings, and has a work of separation of 0.76 J/m² for this one", "Ge ends, before relaxing and in one cell of its face, in Ge, Ge at 1.4 Å, Ge at 2.8 Å", "As₂Te₃ ends, before relaxing and in one cell of its face, in Te, AsTe at 1.3 Å, AsTe at 2.6 Å", "the far face of Ge, away from the interface, is capped with hydrogen, which the count of atoms includes"], "other_endings": [], "bonding": "shortest distance across 2.34 Å (As–Ge, the film's atom first); contacts within 1.17 times their covalent radii and 0.7 Å of both atoms' shortest: As–Ge 1.2 per nm² at 2.34 Å, Te–Ge 6.2 per nm² at 2.66–2.81 Å", "structure": {"cell_A": [[4.001, 0.0, 0.0], [0.0, 20.004, 0.0], [0.0, 0.0, 67.2]], "symbols": "Ge Ge Ge Ge Ge Ge Ge Ge Ge Ge Ge Ge Ge Ge Ge Ge H H Ge Ge Ge Ge Ge Ge Ge Ge Ge Ge Ge Ge Ge Ge Ge Ge H H Ge Ge Ge Ge Ge Ge Ge Ge Ge Ge Ge Ge Ge Ge Ge Ge H H Ge Ge Ge Ge Ge Ge Ge Ge Ge Ge Ge Ge Ge Ge Ge Ge H H Ge Ge Ge Ge Ge Ge Ge Ge Ge Ge Ge Ge Ge Ge Ge Ge H H Te As Te As Te Te As Te As Te Te As Te As Te Te As Te As Te Te As Te As Te Te As Te As Te Te As Te As Te Te As Te As Te Te As Te As Te Te As Te As Te Te As Te As Te Te As Te As Te Te As Te As Te Te As Te As Te Te As Te As Te Te As Te As Te", "substrate_atoms": 90, "positions_from_the_learned_potential_A": [[0.01, 2.01, 8.61], [0.0, 0.01, 9.99], [2.0, 0.0, 11.39], [2.0, 2.0, 12.82], [-0.0, 2.0, 14.23], [4.0, 4.0, 15.65], [2.0, 4.0, 17.06], [2.0, 2.0, 18.48], [0.0, 2.0, 19.89], [0.0, 0.0, 21.3], [2.0, -0.0, 22.72], [2.0, 2.0, 24.13], [4.0, 2.02, 25.56], [3.94, 0.01, 26.97], [1.93, 0.18, 28.41], [2.23, 1.9, 30.2], [1.19, 2.02, 7.66], [2.81, 2.01, 7.67], [0.01, 6.01, 8.61], [0.0, 4.01, 9.99], [2.0, 4.01, 11.39], [2.0, 6.01, 12.82], [-0.0, 6.0, 14.23], [-0.0, 8.0, 15.65], [2.0, 8.0, 17.06], [2.0, 6.0, 18.48], [0.0, 6.0, 19.89], [-0.0, 4.0, 21.3], [2.0, 4.0, 22.72], [2.0, 6.0, 24.13], [0.0, 5.97, 25.57], [0.03, 3.98, 27.07], [2.04, 3.8, 28.55], [1.98, 6.07, 29.61], [1.19, 6.02, 7.66], [2.81, 6.01, 7.67], [0.01, 10.01, 8.61], [0.0, 8.01, 9.99], [2.0, 8.01, 11.39], [2.0, 10.01, 12.82], [4.0, 10.0, 14.23], [-0.0, 12.0, 15.65], [2.0, 12.0, 17.06], [2.0, 10.0, 18.48], [0.0, 10.0, 19.89], [-0.0, 8.0, 21.3], [2.0, 8.0, 22.72], [2.0, 10.0, 24.13], [0.0, 10.05, 25.54], [4.0, 8.03, 26.89], [1.99, 8.13, 28.28], [2.09, 10.05, 29.83], [1.19, 10.02, 7.66], [2.81, 10.01, 7.67], [0.01, 14.01, 8.61], [0.0, 12.01, 9.99], [2.0, 12.01, 11.39], [2.0, 14.01, 12.82], [-0.0, 14.0, 14.23], [4.0, 16.0, 15.65], [2.0, 16.0, 17.06], [2.0, 14.0, 18.48], [0.0, 14.0, 19.89], [-0.0, 12.0, 21.3], [2.0, 12.0, 22.72], [2.0, 14.0, 24.13], [4.0, 13.95, 25.54], [0.01, 12.01, 27.05], [2.03, 12.12, 28.54], [2.89, 14.06, 29.88], [1.19, 14.02, 7.66], [2.81, 14.01, 7.67], [0.01, 18.01, 8.61], [0.0, 16.01, 9.99], [2.0, 16.01, 11.39], [2.0, 18.01, 12.82], [-0.0, 18.0, 14.23], [-0.0, 20.0, 15.65], [2.0, 20.0, 17.06], [2.0, 18.0, 18.48], [0.0, 18.0, 19.89], [-0.0, 16.0, 21.3], [2.0, 16.0, 22.72], [2.0, 18.0, 24.13], [4.0, 18.0, 25.55], [3.91, 15.95, 26.91], [1.9, 15.78, 28.33], [1.85, 17.94, 29.42], [1.19, 18.02, 7.66], [2.81, 18.01, 7.67], [3.59, 9.22, 59.54], [1.59, 7.82, 58.34], [1.59, 12.51, 58.11], [3.59, 10.84, 56.98], [3.6, 5.54, 56.7], [1.59, 8.95, 55.98], [1.59, 13.71, 55.65], [3.59, 12.04, 54.52], [3.59, 6.76, 54.37], [1.59, 5.41, 53.14], [1.6, 9.65, 52.16], [3.6, 8.29, 50.92], [3.59, 13.03, 50.75], [1.59, 11.37, 49.64], [1.6, 6.14, 49.37], [3.59, 9.5, 48.59], [3.6, 14.28, 48.3], [1.59, 12.62, 47.2], [1.59, 7.36, 47.02], [3.59, 6.0, 45.79], [3.6, 10.24, 44.81], [1.6, 8.89, 43.58], [1.59, 13.62, 43.4], [3.59, 11.96, 42.3], [3.6, 6.73, 42.02], [1.59, 10.09, 41.24], [1.6, 4.87, 40.95], [3.59, 13.21, 39.85], [3.59, 7.95, 39.68], [1.59, 6.59, 38.45], [1.6, 10.83, 37.47], [3.9, 9.23, 35.87], [3.44, 14.22, 35.96], [1.75, 12.29, 35.25], [1.64, 7.46, 34.85], [3.54, 10.8, 33.62], [3.8, 5.6, 33.76], [1.56, 13.88, 32.27], [1.81, 9.32, 32.1], [3.97, 6.89, 31.17], [3.59, 19.22, 59.54], [1.59, 17.82, 58.34], [1.59, 2.51, 58.11], [3.59, 0.84, 56.98], [3.6, 15.54, 56.7], [1.59, 18.96, 55.98], [1.59, 3.71, 55.65], [3.59, 2.04, 54.52], [3.59, 16.77, 54.37], [1.59, 15.41, 53.14], [1.6, 19.65, 52.16], [3.6, 18.3, 50.92], [3.59, 3.03, 50.75], [1.59, 1.36, 49.64], [1.6, 16.15, 49.37], [3.59, 19.5, 48.59], [3.6, 4.28, 48.3], [1.59, 2.62, 47.2], [1.59, 17.36, 47.02], [3.59, 16.0, 45.79], [3.6, 0.24, 44.81], [1.6, 18.89, 43.58], [1.59, 3.62, 43.4], [3.59, 1.95, 42.3], [3.6, 16.74, 42.02], [1.59, 0.09, 41.24], [1.6, 14.87, 40.95], [3.59, 3.21, 39.85], [3.59, 17.95, 39.68], [1.59, 16.59, 38.45], [1.6, 0.83, 37.47], [3.61, 19.45, 36.28], [3.66, 4.25, 36.26], [1.71, 2.72, 35.15], [1.63, 17.44, 34.72], [3.68, 0.85, 33.93], [3.4, 15.41, 33.54], [1.6, 3.9, 32.7], [1.72, 19.23, 32.82], [3.81, 17.63, 31.18]], "relaxed_positions_A": [[0.01, 2.01, 8.61], [0.0, 0.01, 9.99], [2.0, 0.0, 11.39], [2.0, 2.0, 12.82], [0.0, 2.0, 14.23], [4.0, 4.0, 15.65], [2.0, 4.0, 17.06], [2.0, 2.0, 18.48], [0.0, 2.0, 19.89], [0.0, 0.0, 21.3], [2.0, 0.0, 22.72], [2.0, 2.0, 24.13], [4.0, 2.02, 25.57], [3.97, 0.0, 26.98], [1.97, 0.22, 28.42], [2.03, 1.93, 30.25], [1.19, 2.02, 7.66], [2.81, 2.01, 7.67], [0.01, 6.01, 8.61], [0.0, 4.01, 9.99], [2.0, 4.01, 11.39], [2.0, 6.01, 12.82], [0.0, 6.0, 14.23], [0.0, 8.0, 15.65], [2.0, 8.0, 17.06], [2.0, 6.0, 18.48], [0.0, 6.0, 19.89], [0.0, 4.0, 21.3], [2.0, 4.0, 22.72], [2.0, 6.0, 24.13], [-0.0, 5.94, 25.56], [0.02, 3.98, 27.08], [2.02, 3.8, 28.56], [1.94, 6.03, 29.72], [1.19, 6.02, 7.66], [2.81, 6.01, 7.67], [0.01, 10.01, 8.61], [0.0, 8.01, 9.99], [2.0, 8.01, 11.39], [2.0, 10.01, 12.82], [4.0, 10.0, 14.23], [0.0, 12.0, 15.65], [2.0, 12.0, 17.06], [2.0, 10.0, 18.48], [0.0, 10.0, 19.89], [0.0, 8.0, 21.3], [2.0, 8.0, 22.72], [2.0, 10.0, 24.13], [-0.0, 10.04, 25.54], [3.98, 8.0, 26.86], [1.98, 8.02, 28.25], [1.97, 10.03, 29.66], [1.19, 10.02, 7.66], [2.81, 10.01, 7.67], [0.01, 14.01, 8.61], [0.0, 12.01, 9.99], [2.0, 12.01, 11.39], [2.0, 14.01, 12.82], [0.0, 14.0, 14.23], [4.0, 16.0, 15.65], [2.0, 16.0, 17.06], [2.0, 14.0, 18.48], [0.0, 14.0, 19.89], [0.0, 12.0, 21.3], [2.0, 12.0, 22.72], [2.0, 14.0, 24.13], [4.0, 13.96, 25.54], [-0.03, 12.01, 27.02], [1.97, 12.16, 28.49], [2.88, 14.02, 29.91], [1.19, 14.02, 7.66], [2.81, 14.01, 7.67], [0.01, 18.01, 8.61], [0.0, 16.01, 9.99], [2.0, 16.01, 11.39], [2.0, 18.01, 12.82], [0.0, 18.0, 14.23], [0.0, 20.0, 15.65], [2.0, 20.0, 17.06], [2.0, 18.0, 18.48], [0.0, 18.0, 19.89], [0.0, 16.0, 21.3], [2.0, 16.0, 22.72], [2.0, 18.0, 24.13], [4.0, 18.0, 25.56], [3.98, 15.96, 26.93], [1.98, 15.79, 28.36], [1.92, 17.98, 29.43], [1.19, 18.02, 7.66], [2.81, 18.01, 7.67], [3.66, 9.28, 59.53], [1.67, 7.89, 58.34], [1.67, 12.58, 58.11], [3.67, 10.91, 56.98], [3.67, 5.61, 56.69], [1.67, 9.02, 55.98], [1.67, 13.78, 55.64], [3.67, 12.11, 54.52], [3.67, 6.83, 54.37], [1.67, 5.48, 53.13], [1.67, 9.72, 52.15], [3.67, 8.36, 50.92], [3.67, 13.1, 50.74], [1.67, 11.44, 49.64], [1.67, 6.21, 49.36], [3.67, 9.57, 48.58], [3.67, 14.35, 48.3], [1.67, 12.69, 47.19], [1.67, 7.42, 47.02], [3.67, 6.07, 45.79], [3.67, 10.31, 44.81], [1.67, 8.95, 43.58], [1.67, 13.69, 43.4], [3.67, 12.03, 42.3], [3.67, 6.8, 42.02], [1.67, 10.16, 41.24], [1.67, 4.94, 40.95], [3.67, 13.28, 39.85], [3.67, 8.01, 39.68], [1.67, 6.66, 38.44], [1.67, 10.9, 37.46], [3.9, 9.3, 35.99], [3.64, 14.35, 36.07], [1.8, 12.4, 35.24], [1.7, 7.56, 34.86], [3.7, 10.85, 33.85], [3.88, 5.84, 33.66], [1.66, 13.9, 32.44], [1.87, 9.3, 31.88], [3.92, 7.14, 31.23], [3.66, 19.29, 59.53], [1.67, 17.89, 58.34], [1.67, 2.58, 58.11], [3.67, 0.91, 56.98], [3.67, 15.61, 56.69], [1.67, 19.02, 55.98], [1.67, 3.78, 55.64], [3.67, 2.11, 54.52], [3.67, 16.84, 54.37], [1.67, 15.48, 53.13], [1.67, 19.72, 52.15], [3.67, 18.37, 50.92], [3.67, 3.1, 50.74], [1.67, 1.43, 49.64], [1.67, 16.21, 49.36], [3.67, 19.57, 48.58], [3.67, 4.35, 48.3], [1.67, 2.69, 47.19], [1.67, 17.43, 47.02], [3.67, 16.07, 45.79], [3.67, 0.31, 44.81], [1.67, 18.96, 43.58], [1.67, 3.69, 43.4], [3.67, 2.02, 42.3], [3.67, 16.81, 42.02], [1.67, 0.16, 41.24], [1.67, 14.94, 40.95], [3.67, 3.28, 39.85], [3.67, 18.02, 39.68], [1.67, 16.66, 38.44], [1.67, 0.9, 37.46], [3.66, 19.52, 36.23], [3.72, 4.45, 36.33], [1.7, 2.96, 35.26], [1.67, 17.63, 34.76], [3.68, 1.0, 33.91], [3.61, 15.46, 33.65], [1.65, 4.07, 32.7], [1.6, 19.39, 32.84], [3.91, 17.63, 31.17]], "largest_force_eV_per_A": 0.062}, "notes_on_the_results": {"warnings": ["Alone, the slab of Ge has states deep in its gap, as a face that isn't fully reconstructed does. Its bare levels, the dipole and the work may therefore be far from a real surface's, and so may the line-up where the crystals hardly bond."]}, "run_times": ["structure search with the learned potential PET-MAD and D3 (170 atoms): 247 s on 16 vCPUs (Intel Xeon).", "r²SCAN+rVV10 potentials and edges of a bulk crystal in our DFT code, 2 runs (2 to 10 atoms): 3 to 6 s each on 16 vCPUs (AMD EPYC).", "HSE06 band edges of a bulk crystal in our DFT code, 2 runs (2 to 10 atoms): 4 to 19 s each on 16 vCPUs (AMD EPYC).", "r²SCAN+rVV10 relaxation of a slab in our DFT code, 3 runs (80 to 170 atoms): 145 to 2,429 s each on 16 vCPUs (AMD EPYC).", "r²SCAN+rVV10 single point of a slab in our DFT code (170 atoms): 522 s on 60 vCPUs (Intel Xeon).", "r²SCAN+rVV10 single point of a slab in our DFT code, 2 runs (80 to 90 atoms): 75 to 129 s each on 16 vCPUs (AMD EPYC)."]}